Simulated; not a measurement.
{"series": "Ordered monolayers: R–COOH → RCOO* + H*; bare monoclinic ZrO₂(-111); 4.51 molecules per nm²", "what_changes": "the tail", "about": "These values are gathered from the members' own records, and the series may have further members that aren't given here. A pair of members is compared in the methods that have both. The methods disagree on it if two put it in opposite orders, each by more than any stated margin, and it's otherwise too close to tell if one is within that margin. Signs are counted likewise. A percentage is null where the mean size is within the margin. Agreement between methods doesn't show that they're right.", "quantities": [{"quantity": "the energy of the equation, per molecule, in eV", "methods_and_checks": ["Plane-wave PAW DFT in VASP 6.6.1, at 0 K with no vibrations. rev-vdW-DF2 relaxed the structures, and r²SCAN+rVV10, optB88-vdW and BEEF-vdW are single points on those. These calculations missed our marks against measured monolayers, as their changes of work function are off by 69 to 87%, mostly too negative, and their energies are unchecked. A second, harder search of 55 random layers found a packing over 0.1 eV lower for 3 of them, by up to 0.3 eV (16%). It moved their changes of work function, which depend strongly on the packing, by about 0.14 eV (12%) on average, and by up to 1.6 eV."], "members": [{"member": "R = ethyl", "rev-vdW-DF2": -1.97, "r²SCAN+rVV10": -2.2, "optB88-vdW": -2.15, "BEEF-vdW": -1.56}, {"member": "R = butyl", "rev-vdW-DF2": -2.15, "r²SCAN+rVV10": -2.35, "optB88-vdW": -2.4, "BEEF-vdW": -1.7}, {"member": "R = phenyl", "rev-vdW-DF2": -2.23, "r²SCAN+rVV10": -2.45, "optB88-vdW": -2.48, "BEEF-vdW": -1.79}, {"member": "R = benzyl", "rev-vdW-DF2": -2.18, "r²SCAN+rVV10": -2.42, "optB88-vdW": -2.45, "BEEF-vdW": -1.72}, {"member": "R = octyl", "rev-vdW-DF2": -2.49, "r²SCAN+rVV10": -2.7, "optB88-vdW": -2.88, "BEEF-vdW": -1.92}, {"member": "R = 11-aminoundecyl", "rev-vdW-DF2": -2.87, "r²SCAN+rVV10": -3.1, "optB88-vdW": -3.4, "BEEF-vdW": -2.17}, {"member": "R = 11-hydroxyundecyl", "rev-vdW-DF2": -2.88, "r²SCAN+rVV10": -3.11, "optB88-vdW": -3.4, "BEEF-vdW": -2.17}, {"member": "R = undec-10-enyl", "rev-vdW-DF2": -2.67, "r²SCAN+rVV10": -2.91, "optB88-vdW": -3.16, "BEEF-vdW": -2.01}, {"member": "R = undecyl", "rev-vdW-DF2": -2.73, "r²SCAN+rVV10": -2.95, "optB88-vdW": -3.23, "BEEF-vdW": -2.07}, {"member": "R = 12,12,12-trifluorododecyl", "rev-vdW-DF2": -2.64, "r²SCAN+rVV10": -2.94, "optB88-vdW": -3.2, "BEEF-vdW": -1.91}, {"member": "R = biphenyl-4-yl", "rev-vdW-DF2": -2.55, "r²SCAN+rVV10": -2.78, "optB88-vdW": -2.94, "BEEF-vdW": -2.01}, {"member": "R = dodecyl", "rev-vdW-DF2": -2.83, "r²SCAN+rVV10": -3.06, "optB88-vdW": -3.37, "BEEF-vdW": -2.13}, {"member": "R = octadecyl", "rev-vdW-DF2": -3.35, "r²SCAN+rVV10": -3.6, "optB88-vdW": -4.11, "BEEF-vdW": -2.46}], "agreement": {"margin": 0.1, "all methods": {"on_each_member's_sign": {"agree": 13, "disagree": 0}, "on_each_pair's_order": {"agree": 60, "disagree": 0, "too_close_to_tell": 18}}, "r²SCAN+rVV10 against rev-vdW-DF2": {"on_each_member's_sign": {"agree": 13, "disagree": 0}, "on_each_pair's_order": {"agree": 66, "disagree": 0, "too_close_to_tell": 12}, "mean_difference": -0.233, "mean_absolute_difference_as_percent_of_the_mean_size": 9.0, "mean_absolute_difference_in_changes_between_members_as_percent_of_their_mean_size": 5.5}, "optB88-vdW against rev-vdW-DF2": {"on_each_member's_sign": {"agree": 13, "disagree": 0}, "on_each_pair's_order": {"agree": 66, "disagree": 0, "too_close_to_tell": 12}, "mean_difference": -0.433, "mean_absolute_difference_as_percent_of_the_mean_size": 16.8, "mean_absolute_difference_in_changes_between_members_as_percent_of_their_mean_size": 42.9}, "BEEF-vdW against rev-vdW-DF2": {"on_each_member's_sign": {"agree": 13, "disagree": 0}, "on_each_pair's_order": {"agree": 60, "disagree": 0, "too_close_to_tell": 18}, "mean_difference": 0.609, "mean_absolute_difference_as_percent_of_the_mean_size": 23.6, "mean_absolute_difference_in_changes_between_members_as_percent_of_their_mean_size": 38.0}}}, {"quantity": "the change of work function, in eV", "methods_and_checks": ["Plane-wave PAW DFT in VASP 6.6.1, at 0 K with no vibrations. rev-vdW-DF2 relaxed the structures, and r²SCAN+rVV10, optB88-vdW and BEEF-vdW are single points on those. These calculations missed our marks against measured monolayers, as their changes of work function are off by 69 to 87%, mostly too negative, and their energies are unchecked. A second, harder search of 55 random layers found a packing over 0.1 eV lower for 3 of them, by up to 0.3 eV (16%). It moved their changes of work function, which depend strongly on the packing, by about 0.14 eV (12%) on average, and by up to 1.6 eV."], "members": [{"member": "R = ethyl", "rev-vdW-DF2": -0.91, "r²SCAN+rVV10": -0.87, "optB88-vdW": -0.9, "BEEF-vdW": -0.79}, {"member": "R = butyl", "rev-vdW-DF2": -1.4, "r²SCAN+rVV10": -1.38, "optB88-vdW": -1.39, "BEEF-vdW": -1.28}, {"member": "R = phenyl", "rev-vdW-DF2": -1.84, "r²SCAN+rVV10": -1.82, "optB88-vdW": -1.84, "BEEF-vdW": -1.73}, {"member": "R = benzyl", "rev-vdW-DF2": -0.77, "r²SCAN+rVV10": -0.72, "optB88-vdW": -0.76, "BEEF-vdW": -0.64}, {"member": "R = octyl", "rev-vdW-DF2": -1.35, "r²SCAN+rVV10": -1.33, "optB88-vdW": -1.34, "BEEF-vdW": -1.23}, {"member": "R = 11-aminoundecyl", "rev-vdW-DF2": -1.94, "r²SCAN+rVV10": -1.93, "optB88-vdW": -1.93, "BEEF-vdW": -1.8}, {"member": "R = 11-hydroxyundecyl", "rev-vdW-DF2": -1.27, "r²SCAN+rVV10": -1.25, "optB88-vdW": -1.26, "BEEF-vdW": -1.15}, {"member": "R = undec-10-enyl", "rev-vdW-DF2": -1.02, "r²SCAN+rVV10": -0.99, "optB88-vdW": -1.01, "BEEF-vdW": -0.91}, {"member": "R = undecyl", "rev-vdW-DF2": -1.25, "r²SCAN+rVV10": -1.23, "optB88-vdW": -1.24, "BEEF-vdW": -1.13}, {"member": "R = 12,12,12-trifluorododecyl", "rev-vdW-DF2": 1.43, "r²SCAN+rVV10": 1.51, "optB88-vdW": 1.46, "BEEF-vdW": 1.58}, {"member": "R = biphenyl-4-yl", "rev-vdW-DF2": -1.98, "r²SCAN+rVV10": -1.97, "optB88-vdW": -1.98, "BEEF-vdW": -1.87}, {"member": "R = dodecyl", "rev-vdW-DF2": -1.31, "r²SCAN+rVV10": -1.28, "optB88-vdW": -1.29, "BEEF-vdW": -1.18}, {"member": "R = octadecyl", "rev-vdW-DF2": -1.33, "r²SCAN+rVV10": -1.31, "optB88-vdW": -1.31, "BEEF-vdW": -1.2}], "agreement": {"margin": 0.3, "all methods": {"on_each_member's_sign": {"agree": 13, "disagree": 0}, "on_each_pair's_order": {"agree": 53, "disagree": 0, "too_close_to_tell": 25}}, "r²SCAN+rVV10 against rev-vdW-DF2": {"on_each_member's_sign": {"agree": 13, "disagree": 0}, "on_each_pair's_order": {"agree": 54, "disagree": 0, "too_close_to_tell": 24}, "mean_difference": 0.0285, "mean_absolute_difference_as_percent_of_the_mean_size": 2.1, "mean_absolute_difference_in_changes_between_members_as_percent_of_their_mean_size": 2.4}, "optB88-vdW against rev-vdW-DF2": {"on_each_member's_sign": {"agree": 13, "disagree": 0}, "on_each_pair's_order": {"agree": 53, "disagree": 0, "too_close_to_tell": 25}, "mean_difference": 0.0115, "mean_absolute_difference_as_percent_of_the_mean_size": 0.8, "mean_absolute_difference_in_changes_between_members_as_percent_of_their_mean_size": 1.0}, "BEEF-vdW against rev-vdW-DF2": {"on_each_member's_sign": {"agree": 13, "disagree": 0}, "on_each_pair's_order": {"agree": 53, "disagree": 0, "too_close_to_tell": 25}, "mean_difference": 0.124, "mean_absolute_difference_as_percent_of_the_mean_size": 9.0, "mean_absolute_difference_in_changes_between_members_as_percent_of_their_mean_size": 1.7}}}]}